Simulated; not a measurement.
{"formula": "LuMg3Rh4", "space_group": "R-3m", "property": "orbital make-up of the electronic states", "method": {"name": "r²SCAN, with Löwdin's projections of the states", "program": "our DFT code", "known_error": "In our tests on 61 crystals, our DFT code and VASP agreed within 0.05 eV on a centre and 1 point on a share nine times in ten, but another choice of orbitals often changes a share by 10 to 60% of itself, and typically moves a centre by 0.1 eV, or by 0.3 for an early metal's d and 0.7 for a metal's p."}, "notes": ["Our DFT code projects the states on free atoms' orbitals, made orthogonal by Löwdin's method, and our own script averages over energy, so counts and shares are approximate.", "A shell's centre is the mean energy of the middle 80% of its filled states, over all its element's atoms, and its marks are the means around their 10% and 90% points. Its count includes its share of the bonds, so a formally empty shell has one too.", "Energies are from the Fermi level, and states are counted down to −12 eV, or −17 for Lu 5d. A shell may have gaps between its marks, so its centre is a mean and needn't be a level. Weight in a distant band can pull a mark far out, and the centre too.", "Densities of states are of both spins, and are converged to about 5%, except beside narrow peaks and in dips. Those at the Fermi level are averaged over about 0.1 eV, so beside a steep edge they take in its tail.", "The rest of the states lies in shells that aren't named, such as most elements' outer s, or in no orbital, as between the atoms. Most metals' empty p shells aren't projected on, so their neighbours' counts and shares take in part of that weight.", "The d shell of Lu is wide enough to take in part of the neighbours' states, so its weight in the filled states and at the Fermi level can be too high.", "r²SCAN puts Lu's filled 4f levels too high, so their centre is too shallow.", "These states are calculated without spin–orbit coupling, which would split Lu 4f."], "structure": {"cell": {"a": 4.461, "c": 21.883}, "sites": [["Lu", "3a", 0, 0, 0], ["Mg", "3b", 0, 0, 0.5], ["Mg", "6c", 0, 0, 0.2468], ["Rh", "6c", 0, 0, 0.1261], ["Rh", "6c", 0, 0, 0.3769]], "relaxed_in": "r²SCAN", "starting_structure": "a guess, made by putting other elements into another crystal's structure, and relaxing or resizing it with learned potentials"}, "values": {"filled_shells": {"Lu 5d": {"electrons_per_atom": 2.3, "centre_eV": -2.6, "lower_mark_eV": -4.2, "upper_mark_eV": -0.9}, "Lu 4f": {"electrons_per_atom": 14.0, "centre_eV": -3.68, "lower_mark_eV": -3.8, "upper_mark_eV": -3.5}, "Rh 4d": {"electrons_per_atom": 8.7, "centre_eV": -1.95, "lower_mark_eV": -3.5, "upper_mark_eV": -0.8}}, "states_at_the_fermi_level_per_eV_per_atom": 0.46, "mean_states_per_eV_per_atom_in_ranges_from_the_fermi_level": {"−1.5 to 0 eV": 1.29, "−0.3 to 0 eV": 0.51, "0 to 0.3 eV": 0.41, "0 to 1.5 eV": 0.27}, "shares_at_the_fermi_level_percent": {"Rh 4d": 61, "Lu 5d": 7, "the rest": 32}, "states_at_the_fermi_level_per_eV_per_atom_of_its_element": {"Lu 5d": 0.25, "Lu 4f": 0.005, "Rh 4d": 0.56}}, "ground_state": {"method": "r²SCAN", "program": "our DFT code", "energy_above_hull_meV_per_atom": 0, "magnetic_order": "none"}, "notes_on_the_results": {"notes": ["Within 1.5 eV of the Fermi level the density of states, per eV and atom and averaged over about 0.1 eV, is highest (2.27) at −1.25 eV. Within 1.5 eV of the Fermi level it is lowest (0.14) at +1.10 eV."]}, "run_times": {"this_property": ["Our DFT code, r²SCAN single point with density of states (8 atoms, 9×9×9 k-mesh, 17×17×17 k-mesh for the density of states): 38 s on 16 vCPUs (Intel Xeon)."]}}